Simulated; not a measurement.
{"material": "R-3m CuInO₂(11-20) on P-4m2 AlInAs₂(112) [zincblende (110)]", "family": "junctions of semiconductors and insulators", "design": {"substrate": "AlInAs2", "film": "CuInO2", "fit": 1}, "method": "One abrupt interface between two stoichiometric slabs in vacuum, at 0 K, with the film strained to the substrate. Indices are on the axes of each space group's standard setting. Each crystal was relaxed beforehand in r²SCAN+rVV10 in VASP. The learned potential PET-MAD ranked its faces and endings, and with D3 chose the arrangement, and but for magnetic metals and some other magnets set the film's thinning and inner displacements and each slab's far face, which DFT holds as they are. r²SCAN+rVV10 in our DFT code (PAW, 480 eV, dipole correction) relaxed up to 6 Å on each side of the interface, and the same atoms of each slab alone, for up to three pairs of endings. The values are those of the pair with the highest work of separation less the cost of its two cuts, which is the potential's less what the bare slabs gain in DFT. Band edges are those of the unstrained bulk crystals in HSE06, plus any spin–orbit shift from r²SCAN in VASP, lined up by the atoms' potentials in each slab's middle, and followed to the interface along any field there.", "check_against_measurements": {"summary": "The valence offsets were compared with published measurements on 103 pairs, whatever face was measured, and the conduction offsets on 40, many of them derived from measured gaps. They were 0.91 and 0.93 eV off (root mean square). Half of the valence offsets were within 0.38 eV, but 19 missed by over 1 eV, and the worst by 3.9 eV. Sorted afterwards, those with a face that is said to be made neutral by a partly filled plane, or with a warning of a field, did no better than predicting no change, and those with a gap of over 6 eV were about 1.2 eV off. The work and the dipole are unchecked. About a fifth of the library was added after this comparison: most of its magnets, ordered alloys and semimetals, every crystal of over 24 atoms, and those with Pr, Nd or a noble gas.", "properties": {"valence offset": {"bar": "missed, with a mean error in a change of 0.92 eV, against a bar of 0.35 and 1.76 for predicting no change", "least_change_taken_as_resolved": "0.95 eV"}, "conduction offset": {"bar": "missed, with a mean error in a change of 0.70 eV, against a bar of 0.35 and 1.42 for predicting no change", "least_change_taken_as_resolved": "0.95 eV"}}}, "known_limit": "Our DFT code often warns that a k-mesh, which is shifted off Γ, lacks the crystal's symmetry. For 107 bulk crystals with that warning, the HSE06 gaps were within 0.1 eV of VASP's. Its effect on the slabs is untested.", "warnings": ["AlInAs₂ is a small ordered cell, which stands for a crystal whose mixed atoms are usually disordered. Its gap and band edges may differ from a random one's by a few tenths of an eV.", "Nothing tests how far the two crystals would react in time, or whether this interface could be grown. Other faces, endings or oxygen contents can give very different values."], "caution": "Some of these results are doubtful; see the notes after them.", "substrate": {"formula": "AlInAs2", "space_group": "P-4m2", "lattice_lengths_A": [4.14, 4.14, 5.898], "face": "(112)", "cells_in_the_ending": 1, "outer_planes_before_relaxing": "AlInAs₂, AlInAs₂ at 2.2 Å", "on_the_relaxed_bare_face": "each element's outermost atom lies at a depth of 0.0 Å for As, 0.7 Å for In and 0.8 Å for Al", "hse06_gap_eV": 1.4, "r2scan_rvv10_gap_without_spin_orbit_coupling_eV": 1.22, "spin_orbit_coupling_included": true, "bare_ionisation_energy_eV": 5.35, "bare_electron_affinity_eV": 3.95}, "film": {"formula": "CuInO2", "space_group": "R-3m", "lattice_lengths_A": [3.299, 3.299, 17.358], "face": "(11-20)", "cells_in_the_ending": 1, "outer_planes_before_relaxing": "CuInO₂, CuInO₂ at 1.6 Å", "on_the_relaxed_bare_face": "each element's outermost atom lies at a depth of 0.0 Å for O, 0.1 Å for Cu and 0.2 Å for In", "note": "The lattice lengths are the unstrained crystal's, and the bare levels the strained film's.", "hse06_gap_eV": 1.69, "r2scan_rvv10_gap_without_spin_orbit_coupling_eV": 0.66, "spin_orbit_coupling_included": true, "bare_ionisation_energy_eV": 5.45, "bare_electron_affinity_eV": 3.76}, "fit": "3 cells of CuInO₂(11-20) on 2 of AlInAs₂(112), with [1-100] along [1-10], in 97.3 Å² and 256 atoms; the film is strained by +2.5% and −4.2% in the plane and +1.8% along its normal", "values": {"valence_offset_eV": -0.94, "conduction_offset_eV": -0.65, "work_of_separation_J_per_m2": 1.01, "shortest_distance_across_A": 1.74, "interface_dipole_eV": -0.84, "alignment": "staggered (type II), with the lower conduction edge in CuInO₂ and the higher valence edge in AlInAs₂"}, "standard_errors": {}, "definitions": {"valence_offset_eV": "The film's valence edge less the substrate's.", "conduction_offset_eV": "The film's conduction edge less the substrate's.", "work_of_separation_J_per_m2": "The energy to part the interface into two relaxed slabs, with the film still strained.", "shortest_distance_across_A": "The shortest distance between an atom of the substrate and one of the film.", "interface_dipole_eV": "How far joining raises the film's levels against the substrate's, from where a common vacuum level puts them."}, "search": ["the learned potential PET-MAD, with D3's dispersion, relaxed 32 placings, and has a work of separation of 1.01 J/m² for this one", "AlInAs₂ ends, before relaxing and in one cell of its face, in AlInAs₂, AlInAs₂ at 2.2 Å", "CuInO₂ ends, before relaxing and in one cell of its face, in CuInO₂, CuInO₂ at 1.6 Å", "AlInAs₂'s indices are on its ordered cell's axes, and its (112) is the (110) face of its parent zincblende"], "other_endings": [], "bonding": "shortest distance across 1.74 Å (O–Al, the film's atom first); contacts within 1.17 times their covalent radii and 0.7 Å of both atoms' shortest: O–Al 3.1 per nm² at 1.74–1.94 Å, O–In 1.0 per nm² at 2.29 Å, Cu–As 1.0 per nm² at 2.44 Å, In–As 2.1 per nm² at 2.54–2.72 Å, Cu–In 1.0 per nm² at 2.70 Å, In–In 1.0 per nm² at 2.83 Å", "structure": {"cell_A": [[5.855, 0.0, 0.0], [0.0, 16.621, 0.0], [0.0, 0.0, 60.48]], "symbols": "As In Al As As In Al As As In Al As As In Al As As In Al As As In Al As As In Al As As In Al As As In Al As As In Al As As In Al As As In Al As As In Al As As In Al As As In Al As As In Al As As In Al As As In Al As As In Al As As In Al As As In Al As As In Al As Cu In O O Cu In O O Cu In O O Cu In O O Cu In O O Cu In O O Cu In O O Cu In O O Cu In O O Cu In O O Cu In O O Cu In O O Cu In O O Cu In O O Cu In O O Cu In O O Cu In O O Cu In O O Cu In O O Cu In O O Cu In O O Cu In O O Cu In O O Cu In O O Cu In O O Cu In O O Cu In O O Cu In O O Cu In O O Cu In O O Cu In O O Cu In O O Cu In O O Cu In O O Cu In O O Cu In O O Cu In O O Cu In O O Cu In O O Cu In O O Cu In O O Cu In O O", "substrate_atoms": 88, "positions_from_the_learned_potential_A": [[4.31, 1.82, 7.73], [5.43, 4.05, 8.49], [5.42, 8.14, 8.54], [4.11, 6.2, 7.9], [1.46, 8.08, 10.05], [2.95, 1.93, 10.01], [2.93, 6.1, 10.06], [1.48, 4.1, 10.25], [4.37, 6.02, 12.09], [5.83, 8.2, 12.23], [5.84, 4.03, 12.22], [4.35, 2.05, 12.26], [1.46, 3.96, 14.19], [2.93, 6.12, 14.28], [2.93, 1.97, 14.28], [1.46, 8.29, 14.37], [4.39, 1.9, 16.27], [5.85, 4.06, 16.36], [0.0, 8.22, 16.36], [4.39, 6.23, 16.44], [1.46, 8.14, 18.34], [2.93, 2.0, 18.43], [2.93, 6.16, 18.43], [1.46, 4.17, 18.52], [4.39, 6.08, 20.42], [0.0, 8.25, 20.51], [5.85, 4.09, 20.51], [4.39, 2.11, 20.6], [1.46, 4.02, 22.5], [2.93, 6.19, 22.59], [2.93, 2.03, 22.59], [1.46, 0.04, 22.68], [4.34, 1.92, 24.61], [5.83, 4.06, 24.63], [5.8, 8.32, 24.58], [4.46, 6.28, 24.67], [1.55, 8.19, 26.39], [2.84, 2.09, 26.8], [2.96, 6.21, 26.59], [1.45, 4.29, 26.74], [3.94, 6.15, 28.76], [0.06, 16.54, 28.79], [5.74, 4.54, 28.64], [4.75, 2.23, 28.62], [4.31, 10.13, 7.73], [5.43, 12.36, 8.49], [5.42, 16.45, 8.54], [4.11, 14.51, 7.9], [1.46, 16.39, 10.05], [2.95, 10.24, 10.01], [2.93, 14.41, 10.06], [1.48, 12.41, 10.25], [4.37, 14.33, 12.09], [5.83, 16.51, 12.23], [5.84, 12.34, 12.22], [4.35, 10.36, 12.26], [1.46, 12.27, 14.19], [2.93, 14.44, 14.28], [2.93, 10.28, 14.28], [1.46, 16.6, 14.37], [4.39, 10.21, 16.27], [5.85, 12.37, 16.36], [0.0, 16.53, 16.36], [4.39, 14.54, 16.44], [1.46, 16.45, 18.34], [2.93, 10.31, 18.43], [2.93, 14.47, 18.43], [1.46, 12.48, 18.52], [4.39, 14.39, 20.42], [0.0, 16.56, 20.51], [5.85, 12.4, 20.51], [4.39, 10.42, 20.6], [1.46, 12.33, 22.5], [2.93, 14.5, 22.59], [2.93, 10.34, 22.59], [1.46, 8.35, 22.68], [4.36, 10.32, 24.59], [0.08, 12.42, 24.78], [5.84, 16.57, 24.68], [4.41, 14.56, 24.79], [1.53, 16.43, 26.66], [2.84, 10.43, 26.77], [2.94, 14.42, 26.77], [1.39, 12.57, 27.1], [4.17, 14.44, 28.92], [5.77, 7.99, 28.34], [5.7, 12.54, 29.33], [4.76, 10.36, 28.51], [3.81, 15.11, 52.67], [1.86, 1.26, 52.6], [0.08, 2.22, 52.75], [3.63, 0.29, 52.75], [0.88, 15.1, 50.94], [4.78, 1.25, 51.17], [2.87, 2.25, 50.99], [0.84, 0.25, 51.0], [3.81, 15.1, 49.4], [1.86, 1.25, 49.37], [5.75, 2.23, 49.41], [3.81, 0.27, 49.41], [0.88, 15.1, 47.73], [4.78, 1.25, 47.73], [2.83, 2.23, 47.73], [0.88, 0.27, 47.73], [3.81, 15.1, 46.05], [1.86, 1.25, 46.05], [5.76, 2.23, 46.05], [3.81, 0.27, 46.05], [0.88, 15.1, 44.37], [4.78, 1.25, 44.37], [2.83, 2.23, 44.37], [0.88, 0.27, 44.37], [3.81, 15.1, 42.69], [1.86, 1.25, 42.69], [5.76, 2.23, 42.69], [3.81, 0.27, 42.69], [0.88, 15.1, 41.01], [4.78, 1.25, 41.01], [2.83, 2.23, 41.01], [0.88, 0.27, 41.01], [3.81, 15.1, 39.33], [1.86, 1.25, 39.33], [5.76, 2.23, 39.33], [3.81, 0.27, 39.33], [0.88, 15.1, 37.65], [4.78, 1.25, 37.65], [2.83, 2.23, 37.65], [0.88, 0.27, 37.65], [3.81, 15.1, 35.97], [1.86, 1.25, 35.98], [5.76, 2.23, 35.98], [3.81, 0.27, 35.97], [0.89, 15.13, 34.23], [4.74, 1.32, 34.32], [2.81, 2.27, 34.42], [0.84, 0.3, 34.25], [3.89, 15.29, 32.74], [1.79, 1.37, 32.61], [5.77, 2.41, 32.77], [3.75, 0.43, 32.56], [0.76, 15.17, 31.04], [4.61, 1.79, 31.11], [2.96, 2.88, 31.76], [0.65, 0.37, 30.94], [5.76, 4.02, 52.67], [3.81, 6.8, 52.6], [2.03, 7.76, 52.75], [5.58, 5.83, 52.75], [2.83, 4.02, 50.94], [0.88, 6.79, 51.17], [4.82, 7.79, 50.99], [2.8, 5.79, 51.0], [5.76, 4.02, 49.4], [3.81, 6.79, 49.37], [1.85, 7.77, 49.41], [5.77, 5.81, 49.41], [2.83, 4.02, 47.73], [0.88, 6.79, 47.73], [4.78, 7.77, 47.73], [2.83, 5.81, 47.73], [5.76, 4.02, 46.05], [3.81, 6.79, 46.05], [1.86, 7.77, 46.05], [5.76, 5.81, 46.05], [2.83, 4.02, 44.37], [0.88, 6.79, 44.37], [4.78, 7.77, 44.37], [2.83, 5.81, 44.37], [5.76, 4.02, 42.69], [3.81, 6.79, 42.69], [1.86, 7.77, 42.69], [5.76, 5.81, 42.69], [2.83, 4.02, 41.01], [0.88, 6.79, 41.01], [4.78, 7.77, 41.01], [2.83, 5.81, 41.01], [5.76, 4.02, 39.33], [3.81, 6.79, 39.33], [1.86, 7.77, 39.33], [5.76, 5.81, 39.33], [2.83, 4.02, 37.65], [0.88, 6.79, 37.65], [4.78, 7.77, 37.65], [2.83, 5.81, 37.65], [5.76, 4.02, 35.97], [3.81, 6.79, 35.98], [1.86, 7.77, 35.98], [5.76, 5.81, 35.97], [2.82, 4.07, 34.29], [0.86, 6.86, 34.28], [4.79, 7.86, 34.44], [2.82, 5.88, 34.23], [5.8, 4.22, 32.76], [3.79, 7.02, 32.7], [1.85, 7.9, 32.59], [5.69, 6.01, 32.62], [1.94, 4.03, 30.88], [0.67, 7.11, 30.85], [4.71, 8.25, 31.38], [0.73, 5.04, 30.07], [1.86, 9.56, 52.67], [5.76, 12.34, 52.6], [3.98, 13.3, 52.75], [1.68, 11.37, 52.75], [4.78, 9.56, 50.94], [2.83, 12.33, 51.17], [0.92, 13.33, 50.99], [4.75, 11.34, 51.0], [1.86, 9.56, 49.4], [5.76, 12.33, 49.37], [3.8, 13.31, 49.41], [1.86, 11.35, 49.41], [4.78, 9.56, 47.73], [2.83, 12.33, 47.73], [0.88, 13.31, 47.73], [4.78, 11.35, 47.73], [1.85, 9.56, 46.05], [5.76, 12.33, 46.05], [3.81, 13.31, 46.05], [1.85, 11.35, 46.05], [4.78, 9.56, 44.37], [2.83, 12.33, 44.37], [0.88, 13.31, 44.37], [4.78, 11.35, 44.37], [1.85, 9.56, 42.69], [5.76, 12.33, 42.69], [3.81, 13.31, 42.69], [1.85, 11.35, 42.69], [4.78, 9.56, 41.01], [2.83, 12.33, 41.01], [0.88, 13.31, 41.01], [4.78, 11.35, 41.01], [1.85, 9.56, 39.33], [5.76, 12.33, 39.33], [3.81, 13.31, 39.33], [1.85, 11.35, 39.33], [4.78, 9.56, 37.65], [2.83, 12.33, 37.65], [0.88, 13.31, 37.65], [4.78, 11.35, 37.65], [1.85, 9.56, 35.97], [5.76, 12.33, 35.98], [3.81, 13.31, 35.98], [1.85, 11.35, 35.97], [4.83, 9.64, 34.38], [2.87, 12.33, 34.29], [0.94, 13.34, 34.29], [4.84, 11.42, 34.23], [1.97, 9.73, 32.51], [0.01, 12.42, 32.59], [3.95, 13.5, 32.8], [2.0, 11.55, 32.42], [4.49, 9.94, 30.86], [2.99, 13.03, 30.94], [0.92, 13.34, 30.64], [4.77, 11.8, 30.86]], "relaxed_positions_A": [[4.31, 1.82, 7.73], [5.43, 4.05, 8.49], [5.42, 8.14, 8.54], [4.11, 6.2, 7.9], [1.46, 8.08, 10.05], [2.95, 1.93, 10.01], [2.93, 6.1, 10.06], [1.48, 4.1, 10.25], [4.37, 6.02, 12.09], [5.83, 8.2, 12.23], [5.84, 4.03, 12.22], [4.35, 2.05, 12.26], [1.46, 3.96, 14.19], [2.93, 6.12, 14.28], [2.93, 1.97, 14.28], [1.46, 8.29, 14.37], [4.39, 1.9, 16.27], [5.85, 4.06, 16.36], [0.0, 8.22, 16.36], [4.39, 6.23, 16.44], [1.46, 8.14, 18.34], [2.93, 2.0, 18.43], [2.93, 6.16, 18.43], [1.46, 4.17, 18.52], [4.39, 6.08, 20.42], [0.0, 8.25, 20.51], [5.85, 4.09, 20.51], [4.39, 2.11, 20.6], [1.46, 4.02, 22.5], [2.93, 6.19, 22.59], [2.93, 2.03, 22.59], [1.46, 0.04, 22.68], [4.33, 1.91, 24.62], [5.82, 4.04, 24.62], [5.8, 8.32, 24.59], [4.45, 6.27, 24.67], [1.54, 8.17, 26.43], [2.86, 2.07, 26.83], [2.95, 6.17, 26.59], [1.45, 4.25, 26.72], [3.9, 6.11, 28.79], [0.09, 16.54, 28.79], [5.76, 4.56, 28.63], [4.79, 2.24, 28.62], [4.31, 10.13, 7.73], [5.43, 12.36, 8.49], [5.42, 16.45, 8.54], [4.11, 14.51, 7.9], [1.46, 16.39, 10.05], [2.95, 10.24, 10.01], [2.93, 14.41, 10.06], [1.48, 12.41, 10.25], [4.37, 14.33, 12.09], [5.83, 16.51, 12.23], [5.84, 12.34, 12.22], [4.35, 10.36, 12.26], [1.46, 12.27, 14.19], [2.93, 14.44, 14.28], [2.93, 10.28, 14.28], [1.46, 16.6, 14.37], [4.39, 10.21, 16.27], [5.85, 12.37, 16.36], [0.0, 16.53, 16.36], [4.39, 14.54, 16.44], [1.46, 16.45, 18.34], [2.93, 10.31, 18.43], [2.93, 14.47, 18.43], [1.46, 12.48, 18.52], [4.39, 14.39, 20.42], [0.0, 16.56, 20.51], [5.85, 12.4, 20.51], [4.39, 10.42, 20.6], [1.46, 12.33, 22.5], [2.93, 14.5, 22.59], [2.93, 10.34, 22.59], [1.46, 8.35, 22.68], [4.35, 10.31, 24.61], [0.07, 12.41, 24.76], [5.84, 16.57, 24.69], [4.41, 14.55, 24.78], [1.54, 16.41, 26.66], [2.81, 10.41, 26.78], [2.96, 14.4, 26.78], [1.37, 12.56, 27.1], [4.17, 14.45, 28.93], [5.68, 7.95, 28.33], [5.7, 12.55, 29.34], [4.78, 10.36, 28.5], [3.83, 15.14, 52.67], [1.88, 1.29, 52.6], [0.1, 2.25, 52.75], [3.65, 0.32, 52.75], [0.9, 15.13, 50.94], [4.8, 1.28, 51.17], [2.89, 2.28, 50.99], [0.86, 0.28, 51.0], [3.83, 15.13, 49.4], [1.88, 1.28, 49.37], [5.77, 2.26, 49.41], [3.83, 0.3, 49.41], [0.9, 15.13, 47.73], [4.8, 1.28, 47.73], [2.85, 2.26, 47.73], [0.9, 0.3, 47.73], [3.82, 15.13, 46.05], [1.88, 1.28, 46.05], [5.78, 2.26, 46.05], [3.82, 0.3, 46.05], [0.9, 15.13, 44.37], [4.8, 1.28, 44.37], [2.85, 2.26, 44.37], [0.9, 0.3, 44.37], [3.82, 15.13, 42.69], [1.88, 1.28, 42.69], [5.78, 2.26, 42.69], [3.82, 0.3, 42.69], [0.9, 15.13, 41.01], [4.8, 1.28, 41.01], [2.85, 2.26, 41.01], [0.9, 0.3, 41.01], [3.82, 15.13, 39.33], [1.88, 1.28, 39.33], [5.78, 2.26, 39.33], [3.82, 0.3, 39.33], [0.9, 15.13, 37.65], [4.8, 1.28, 37.65], [2.85, 2.26, 37.65], [0.9, 0.3, 37.65], [3.82, 15.13, 35.98], [1.88, 1.28, 35.98], [5.78, 2.26, 35.98], [3.82, 0.3, 35.98], [0.9, 15.15, 34.24], [4.75, 1.34, 34.33], [2.82, 2.3, 34.41], [0.85, 0.31, 34.27], [3.91, 15.3, 32.75], [1.78, 1.37, 32.62], [5.76, 2.42, 32.77], [3.76, 0.44, 32.58], [0.77, 15.17, 31.03], [4.62, 1.77, 31.11], [2.91, 2.82, 31.66], [0.66, 0.37, 30.96], [5.78, 4.05, 52.67], [3.83, 6.83, 52.6], [2.05, 7.79, 52.75], [5.6, 5.86, 52.75], [2.85, 4.05, 50.94], [0.9, 6.82, 51.17], [4.84, 7.82, 50.99], [2.82, 5.82, 51.0], [5.78, 4.05, 49.4], [3.83, 6.82, 49.37], [1.87, 7.8, 49.41], [5.79, 5.84, 49.41], [2.85, 4.05, 47.73], [0.9, 6.82, 47.73], [4.8, 7.8, 47.73], [2.85, 5.84, 47.73], [5.78, 4.05, 46.05], [3.83, 6.82, 46.05], [1.88, 7.8, 46.05], [5.78, 5.84, 46.05], [2.85, 4.05, 44.37], [0.9, 6.82, 44.37], [4.8, 7.8, 44.37], [2.85, 5.84, 44.37], [5.78, 4.05, 42.69], [3.83, 6.82, 42.69], [1.88, 7.8, 42.69], [5.78, 5.84, 42.69], [2.85, 4.05, 41.01], [0.9, 6.82, 41.01], [4.8, 7.8, 41.01], [2.85, 5.84, 41.01], [5.78, 4.05, 39.33], [3.83, 6.82, 39.33], [1.88, 7.8, 39.33], [5.78, 5.84, 39.33], [2.85, 4.05, 37.65], [0.9, 6.82, 37.65], [4.8, 7.8, 37.65], [2.85, 5.84, 37.65], [5.78, 4.05, 35.98], [3.83, 6.82, 35.98], [1.88, 7.8, 35.98], [5.78, 5.84, 35.98], [2.84, 4.1, 34.3], [0.9, 6.86, 34.29], [4.82, 7.88, 34.42], [2.85, 5.91, 34.23], [5.8, 4.22, 32.76], [3.83, 7.04, 32.69], [1.87, 7.92, 32.57], [5.72, 6.02, 32.61], [1.93, 4.02, 30.81], [0.71, 7.11, 30.88], [4.7, 8.19, 31.23], [0.82, 5.14, 29.99], [1.88, 9.59, 52.67], [5.78, 12.37, 52.6], [4.0, 13.33, 52.75], [1.7, 11.4, 52.75], [4.8, 9.59, 50.94], [2.85, 12.36, 51.17], [0.94, 13.36, 50.99], [4.77, 11.37, 51.0], [1.88, 9.59, 49.4], [5.78, 12.36, 49.37], [3.82, 13.34, 49.41], [1.88, 11.38, 49.41], [4.8, 9.59, 47.73], [2.85, 12.36, 47.73], [0.9, 13.34, 47.73], [4.8, 11.38, 47.73], [1.87, 9.59, 46.05], [5.78, 12.36, 46.05], [3.83, 13.34, 46.05], [1.87, 11.38, 46.05], [4.8, 9.59, 44.37], [2.85, 12.36, 44.37], [0.9, 13.34, 44.37], [4.8, 11.38, 44.37], [1.87, 9.59, 42.69], [5.78, 12.36, 42.69], [3.83, 13.34, 42.69], [1.87, 11.38, 42.69], [4.8, 9.59, 41.01], [2.85, 12.36, 41.01], [0.9, 13.34, 41.01], [4.8, 11.38, 41.01], [1.87, 9.59, 39.33], [5.78, 12.36, 39.33], [3.83, 13.34, 39.33], [1.87, 11.38, 39.33], [4.8, 9.59, 37.65], [2.85, 12.36, 37.65], [0.9, 13.34, 37.65], [4.8, 11.38, 37.65], [1.87, 9.59, 35.98], [5.78, 12.36, 35.98], [3.83, 13.34, 35.98], [1.87, 11.38, 35.98], [4.85, 9.66, 34.37], [2.89, 12.35, 34.29], [0.96, 13.35, 34.29], [4.86, 11.43, 34.24], [2.01, 9.74, 32.48], [0.02, 12.43, 32.6], [3.96, 13.51, 32.79], [2.01, 11.57, 32.43], [4.46, 9.94, 30.89], [3.01, 13.05, 30.94], [0.92, 13.34, 30.65], [4.78, 11.78, 30.86]], "largest_force_eV_per_A": 0.041}, "notes_on_the_results": {"warnings": ["The joined cell has rearranged, moving an atom of O in CuInO₂ by 2.3 Å, and another search could end elsewhere."]}, "run_times": ["structure search with the learned potential PET-MAD and D3 (256 atoms): 570 s on 16 vCPUs (AMD EPYC).", "r²SCAN+rVV10 potentials and edges of a bulk crystal in our DFT code, 2 runs (4 atoms): 4 to 5 s each on 16 vCPUs (AMD EPYC).", "HSE06 band edges of a bulk crystal in our DFT code, 2 runs (4 atoms): 7 to 9 s each on 16 vCPUs (AMD EPYC).", "r²SCAN+rVV10 relaxation of a slab in our DFT code (256 atoms): 542 s on 60 vCPUs (Intel Xeon).", "r²SCAN+rVV10 single point of a slab in our DFT code (256 atoms): 593 s on 60 vCPUs (Intel Xeon).", "r²SCAN+rVV10 relaxation of a slab in our DFT code, 2 runs (88 to 168 atoms): 128 to 1,124 s each on 16 vCPUs (AMD EPYC, Intel Xeon).", "r²SCAN+rVV10 single point of a slab in our DFT code, 2 runs (88 to 168 atoms): 99 to 145 s each on 16 vCPUs (AMD EPYC, Intel Xeon)."]}